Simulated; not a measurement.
{"property": "nucleation of a metal on a surface: a small cluster, flat against heaped", "metal": "Ag", "atoms": 4, "substrate": "bare rutile TiO₂(110)", "series": ["Ag clusters on bare rutile TiO₂(110), by the number of atoms", "Clusters of 4 atoms on bare rutile TiO₂(110), by the metal", "Clusters of 4 Ag atoms, by the substrate"], "slab": "The slab was cut from the bulk crystal, with 3 trilayers, of which the lowest is held. Its back has split water, which stands in for the crystal below. Its cell has 126 atoms. Binding on this face swings with the number of layers. The slab's highest filled level lies in its lower half, about 0.3 eV inside the upper half's gap.", "method": "Plane-wave PAW DFT, with a dipole correction, a 2×2 k-mesh and 0.03 eV of Gaussian smearing, from which the energies are extrapolated to none. r²SCAN+rVV10 (cutoff 570 eV) chose the structures. PBEsol (510 eV) and rev-vdW-DF2 (510 eV) relaxed those again wherever they give a value, with no wider search. All are on r²SCAN+rVV10's lattice. HSE06+D3(BJ) (510 eV) gives single points on r²SCAN+rVV10's structures. In the DFT code each final energy had a search for lower electronic states with collinear spins, which doesn't try every magnetic order. There is no spin–orbit, zero-point or thermal term, and no vibrations were calculated. The free atom is in each method's lowest state, which needn't be the real atom's.", "search": "The learned potentials PET-MAD-S v1.6.0 and PET-OMat-S v1.0.0 (with D3) and a third one relaxed 450 random, grown and altered starts, and any that split or came within 4.3 Å of its periodic image was dropped. r²SCAN+rVV10 at 450 eV on a 1×1 k-mesh shifted off Γ began to relax 16 of their low structures, and went on with 8, of which 4 had the full settings. A potential also chose some of the relaxations' steps, but every structure here ends on DFT's own forces (at most 0.06 eV/Å, or 0.08 in the other relaxed methods).", "definitions": "A cluster is heaped if an atom sits on top of others, or stands over 1.2 Å above one and clearly further from the slab, so an upright one counts. Any other is called flat, and can be tilted, puckered or even three-dimensional. Either may be a saddle. One under which a bond of the slab has parted counts apart, as reacted. Reactions, alloying and defects weren't searched for. But for their difference, the energies are of the lower of flat and heaped, and a positive binding is a gain.", "known_errors": "This method missed our own marks against measurements. In r²SCAN+rVV10, dimers' binding on metals had a median error of 47% (0.09 eV; always guessing the measured median gives 34%), too strong in 6 of 14, with the right sign in 10 of 11 changes over 0.1 eV. Lone atoms' binding, nearly all on metals, had a median error of 26% (0.53 eV; always guessing the measured median gives 15%), too strong in 21 of 26, with the right sign in 48 of 62 changes over 0.1 eV. Whether the flat cluster of six is the lower gave the observed wetting in 50 of 59 pairs, and wrongly said 'wets' in 9 and 'does not wet' in 0, while guessing that metals alone are wetted gets 50. No nitride, silica or passivated face was among these. A search of twice the effort from another seed, on 25 random pairs of this sort, ended over 0.1 eV lower for 8 of 129 structures and as much higher for 1 (by at most 1.2 eV, or 11% of that one's binding against free atoms). It found 6 forms that the first hadn't, and missed 3. With a denser mesh (and a metal one layer thicker) or a wider sheet, the binding per atom of 12 clusters of four against free atoms moved by at most 0.09 eV (2%). Heaped less flat moved by at most 0.11 eV (10% of its mean size), but for one case whose new search missed the lowest heap, by 2.0 eV.", "doubts": ["Some of these results are doubtful; see the notes after them."], "energies_eV": {"heaped less flat, for the whole cluster (positive if flat is lower)": {"r²SCAN+rVV10": 0.13, "PBEsol": 0.02, "rev-vdW-DF2": 0.04, "HSE06+D3(BJ)": 0.09}, "binding per atom, against lone adatoms": {"r²SCAN+rVV10": 0.9, "PBEsol": 0.9, "rev-vdW-DF2": 0.85, "HSE06+D3(BJ)": 1.03}, "binding of the last atom, against a lone adatom": {"r²SCAN+rVV10": 0.9, "PBEsol": 0.73, "rev-vdW-DF2": 0.68}, "energy per atom over the bulk metal": {"r²SCAN+rVV10": 1.19, "PBEsol": 1.25, "rev-vdW-DF2": 1.09}, "binding per atom, against free atoms": {"r²SCAN+rVV10": 1.98, "PBEsol": 1.83, "rev-vdW-DF2": 1.67, "HSE06+D3(BJ)": 1.73}, "binding against two clusters, of 2 and 2 atoms": {"r²SCAN+rVV10": 0.61, "PBEsol": 0.59, "rev-vdW-DF2": 0.47, "HSE06+D3(BJ)": 0.1}}, "agreement_on_the_sign": {"heaped less flat, for the whole cluster (positive if flat is lower)": "too close to tell, as a value is within 0.05 eV of zero", "binding per atom, against lone adatoms": "all 4 methods agree"}, "structures_in_r²SCAN+rVV10": {"surface_cell_ang": [[10.97, 0.0], [3.31, 10.46]], "flat": {"shape": "planar", "raised_atoms": 0, "distances_between_neighbours_ang": [2.65, 2.65, 2.73, 2.73, 2.88], "each_atom's_nearest_in_the_slab_ang": ["O 2.29", "O 2.47, O 2.74", "O 2.29", "O 2.46, O 2.75"], "heights_over_the_clean_slab's_highest_atom_but_H_ang": [1.34, 1.36, 1.34, 1.36], "largest_move_of_a_slab_atom_but_H_ang": 0.13, "bader_charge_e": 0.93, "atoms'_Hirshfeld_moments_muB": [-0.2, -0.1, -0.2, -0.1], "moment_of_the_cell_muB": -1.5, "work_function_eV": 4.18, "binding_within_the_cluster_lifted_off_and_frozen_eV": 4.85, "binding_of_that_frozen_cluster_to_the_slab_eV": 3.07, "distance_to_its_periodic_image_ang": 6.4, "atoms_from_its_middle_ang": ["Ag -0.65 -2.18 -0.01", "Ag -1.39 0.36 0.01", "Ag 0.65 2.18 -0.01", "Ag 1.39 -0.36 0.01"], "nearest_slab_atoms_ang": ["O 0.69 -3.46 -1.34", "O -0.69 3.46 -1.34", "O 3.01 -1.66 -1.32", "O -3.01 1.67 -1.32", "O 1.68 2.75 -2.47", "O -1.68 -2.75 -2.48", "O -0.73 1.00 -2.57", "O 0.73 -1.00 -2.58", "Ti 1.19 0.89 -2.79", "Ti -1.19 -0.89 -2.79", "O -3.12 -0.76 -2.48", "O 3.12 0.76 -2.48", "Ti 0.46 4.41 -2.47", "Ti -0.46 -4.41 -2.47"]}, "heaped": {"shape": "three-dimensional", "raised_atoms": 1, "distances_between_neighbours_ang": [2.61, 2.67, 2.69, 2.7, 2.85], "each_atom's_nearest_in_the_slab_ang": ["O 2.21", "O 3.82", "O 2.28", "O 2.27"], "heights_over_the_clean_slab's_highest_atom_but_H_ang": [1.46, 2.58, 1.37, 1.27], "largest_move_of_a_slab_atom_but_H_ang": 0.1, "bader_charge_e": 0.87, "atoms'_Hirshfeld_moments_muB": [-0.3, -0.2, -0.1, -0.2], "moment_of_the_cell_muB": -1.5, "work_function_eV": 4.09, "binding_within_the_cluster_lifted_off_and_frozen_eV": 4.8, "binding_of_that_frozen_cluster_to_the_slab_eV": 2.98, "distance_to_its_periodic_image_ang": 6.6, "atoms_from_its_middle_ang": ["Ag -0.72 -2.14 -0.21", "Ag -0.96 0.20 0.91", "Ag 1.41 -0.25 -0.30", "Ag 0.27 2.18 -0.40"], "nearest_slab_atoms_ang": ["O 0.36 -3.39 -1.67", "O -1.05 3.56 -1.65", "O 2.68 -1.59 -1.64", "O 1.31 2.84 -2.77", "O 0.36 -0.91 -2.85", "O -2.02 -2.64 -2.76", "O -1.09 1.08 -2.81", "Ti 0.84 0.96 -3.10", "O 2.76 0.86 -2.80", "Ti -1.56 -0.76 -3.10", "Ti 0.10 4.49 -2.79", "Ti -0.83 -4.30 -2.79"]}}, "states_in_HSE06+D3(BJ)": {"flat": {"moment_of_the_cell_muB": -1.4, "work_function_eV": 3.83}, "heaped": {"moment_of_the_cell_muB": -2.0, "work_function_eV": 3.65}, "clean slab": {"band_edges_from_the_vacuum_on_a_2x2_mesh_through_Gamma_eV": [-8.27, -4.88]}, "D3's_part_of_heaped_less_flat_which_can_jump_with_coordination_eV": 0.19}, "lone_adatom": {"binding_against_the_free_atom_eV": {"r²SCAN+rVV10": 1.08, "PBEsol": 0.94, "rev-vdW-DF2": 0.82, "HSE06+D3(BJ)": 0.7}, "in_r²SCAN+rVV10": {"each_atom's_nearest_in_the_slab_ang": ["O 2.27, O 2.27, O 2.56"], "heights_over_the_clean_slab's_highest_atom_but_H_ang": [1.36], "largest_move_of_a_slab_atom_but_H_ang": 0.22, "bader_charge_e": 0.73, "atoms'_Hirshfeld_moments_muB": [0.0], "moment_of_the_cell_muB": 0.1, "work_function_eV": 3.93}}, "free_atom's_unpaired_electrons": {"r²SCAN+rVV10": 1.0, "PBEsol": 1.0, "rev-vdW-DF2": 1.0, "HSE06+D3(BJ)": 1.0}, "bulk_metal_cohesive_energy_eV": {"r²SCAN+rVV10": 3.17, "PBEsol": 3.09, "rev-vdW-DF2": 2.77}, "clean_slab_in_r²SCAN+rVV10": {"band_edges_from_the_vacuum_on_a_2x2_mesh_through_Gamma_eV": [-7.53, -5.3]}, "other_runs": "Those of the lone adatom, the clean slab and the other references are in this pair's record of two atoms, and each smaller cluster's in its own.", "notes_on_the_results": {"doubts": ["The program questioned the state or energy of the lone adatom in HSE06+D3(BJ) (excitonic_instability), the flat cluster in HSE06+D3(BJ) (excitonic_instability) and the heaped cluster in HSE06+D3(BJ) (excitonic_instability, unconfirmed_state)."]}, "run_times": ["relaxations with a learned potential, and not DFT, 5 runs (130 atoms): 1 to 26 s each on one shared H100.", "search for a cluster's structures on the learned potential PET-MAD-S v1.6.0 (130 atoms): 892 s on 8 vCPUs (AMD EPYC).", "search for a cluster's structures on the learned potential PET-OMat-S v1.0.0 (130 atoms): 639 s on 8 vCPUs (Intel Xeon).", "r²SCAN+rVV10 points of a first look at a cluster, in the DFT code, 9 runs (130 atoms): 150 to 552 s each on 8 vCPUs (AMD EPYC, AMD EPYC 9755, Intel Xeon).", "r²SCAN+rVV10 points of a first look at a cluster (first steps chosen on PET-MAD-S v1.6.0, corrected to them), in the DFT code, 4 runs (130 atoms): 197 to 786 s each on 8 vCPUs (AMD EPYC, AMD EPYC 9755, Intel Xeon).", "r²SCAN+rVV10 points of a first look at a cluster (first steps chosen on PET-OMat-S v1.0.0, corrected to them), in the DFT code, 3 runs (130 atoms): 207 to 460 s each on 8 vCPUs (AMD EPYC, AMD EPYC 9755, Intel Xeon).", "r²SCAN+rVV10 points that relax a cluster (first steps chosen on PET-OMat-S v1.0.0, corrected to them), in the DFT code, 3 runs (130 atoms): 257 to 609 s each on 8 vCPUs (AMD EPYC).", "r²SCAN+rVV10 points that relax a cluster, in the DFT code, 3 runs (130 atoms): 722 to 2,064 s each on 8 vCPUs (AMD EPYC, Intel Xeon).", "r²SCAN+rVV10 points that relax a cluster (first steps chosen on PET-MAD-S v1.6.0, corrected to them), in the DFT code, 2 runs (130 atoms): 277 to 552 s each on 8 vCPUs (AMD EPYC, Intel Xeon).", "r²SCAN+rVV10 points that relax a cluster, with the search for lower states, in the DFT code, 2 runs (130 atoms): 1,371 to 2,424 s each on 16 vCPUs (AMD EPYC).", "r²SCAN+rVV10 points that relax a cluster, with the search for lower states (first steps chosen on PET-MAD-S v1.6.0, corrected to them), in the DFT code (130 atoms): 1,456 s on 16 vCPUs (Intel Xeon).", "r²SCAN+rVV10 points that relax a cluster, with the search for lower states (first steps chosen on PET-OMat-S v1.0.0, corrected to them), in the DFT code (130 atoms): 1,296 s on 16 vCPUs (AMD EPYC).", "PBEsol points that relax a cluster, with the search for lower states, in the DFT code (130 atoms): 824 s on 16 vCPUs (Intel Xeon).", "rev-vdW-DF2 points that relax a cluster, with the search for lower states, in the DFT code (130 atoms): 763 s on 16 vCPUs (Intel Xeon).", "HSE06+D3(BJ) single point of a cluster on its slab, with the search for lower states, in the DFT code, 2 runs (130 atoms): 202 to 259 s each on one H100.", "r²SCAN+rVV10 single points of a cluster lifted off its slab, with the search for lower states, in the DFT code, 2 runs (4 atoms): 139 to 168 s each on 8 vCPUs (Intel Xeon).", "PBEsol points that relax a cluster, with the search for lower states (first steps chosen on PET-MAD-S v1.6.0, corrected to them), in the DFT code (130 atoms): 1,278 s on 16 vCPUs (Intel Xeon).", "rev-vdW-DF2 points that relax a cluster, with the search for lower states (first steps chosen on PET-MAD-S v1.6.0, corrected to them), in the DFT code (130 atoms): 754 s on 16 vCPUs (AMD EPYC)."]}